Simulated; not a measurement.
{"reaction": "Ru(CH3)Cp(CO) + Cl2 → Ru(CH3)CpCl2(CO)", "what": "Oxidative addition in the gas: the metal inserts into the Cl–Cl bond of Cl2.", "abbreviations": {"Cp": "cyclopentadienyl, C5H5"}, "about": "One reaction of two uncharged molecules in the gas. The first is a precursor for atomic layer or chemical vapour deposition, a fragment of one or the product of its earlier exchanges, and the other a co-reactant, etchant, by-product or radical that it may meet. Such reactions run where doses overlap, and are only analogues of those on a surface. The reaction was listed by rule, so the same pair may react faster in another way, and its molecules may never have been made. Each is taken as a monomer, though some, such as BH3 and many of Al's, dimerise. Formulas show which atoms are joined, and no multiple bonds.", "method": {"program": "PySCF 2.15.1, in Gaussian basis sets with density fitting. Elements beyond Kr have scalar-relativistic core potentials, and lighter ones no relativity.", "search": "The learned potential OrbMol-v2 searched each molecule's shapes, conformers and spins. It sought the path from random guesses with the bonds half made, and by drawing the free molecules together, and followed each saddle down on both sides. Isomers of one complex are taken to interconvert freely.", "structures": "The lowest few forms of each molecule and the lowest path's saddles were relaxed in ωB97X-D3(BJ), in def2-TZVP with def2-SVP on C and H. So were that path's intermediates, and the reactants' complex and the deepest one where the potential binds them by over 34 kJ/mol, in one whole spin. That functional also gave the harmonic vibrations (by finite differences), the dipoles, the Mayer bond orders and the Hirshfeld charges, whose free atoms are spherical, spin-restricted Hartree–Fock ones.", "energies": "Single points on those structures in def2-TZVPD, with no counterpoise correction. ωB97M-V is the main method, and each molecule has the spin that is lowest in it. Open shells are unrestricted, and so is a singlet saddle, pair's complex or molecule with a partly filled d shell, where ωB97X-D3(BJ) finds that lower. Those states were tested for stability only in that functional, from which the others start. The d⁰ molecules of Cr, Ru and Os were tested too, unless a doubt says otherwise, but are taken as open shells only where all four functionals prefer that by 8 kJ/mol or more, since exact exchange favours it. Other singlet molecules are restricted and untested. r²SCAN has no exact exchange, and usually puts barriers too low. Spin–orbit coupling is left out, but for the levels of free O, OH and halogen atoms, which are from separate first-order PBE0 runs in our DFT code.", "thermal_terms": "Ideal gases at 1 bar, of rigid rotors with unscaled harmonic vibrations, each in one conformer. The entropy of modes under about 100 cm⁻¹ is damped by Grimme's formula. All the methods share these terms."}, "known_errors": ["Against measurements on small molecules, ωB97M-V missed three of our five marks. Its reaction enthalpies are off by 7 kJ/mol on average (8%) in 27 cases with no transition metal, which passed, and by 20 (24%) in 14 with one, which missed. Its 16 rates of abstraction are off threefold on average, which passed. Its 12 other rates are off twentyfold, and their changes between like cases by 106%, which missed. The worst are its only two of transition metals: Ti(NMe2)4 with NH3 is ten million times too slow, for no known reason, and Fe(CO)4 with H2, which changes spin, 20,000 times too fast. Its 20 activation energies are off by 7 kJ/mol (42%), which missed. In that order CCSD(T), which lacks that Ti case, is off by 6%, 16%, elevenfold, eightfold and 21%. Four more cases have no calculated rate. Nearly all the rates are of silanes and germanes, and none is of Mo, W, Ru, Rh or Ir, nor of an exchange between centres, a silylation, an addition to an oxo or a transfer of O.", "In 47 random cases with a rate, most of them small, a separate search from other random starts gave one over ten times higher in 1 (2%), by 300,000 times, and over ten times lower in 2.", "DFT refines only the potential's lowest saddle for a stage, unless that fails. "], "molecules": {"Ru(CH3)Cp(CO)": {"spin": "singlet", "charges_e": ["Ru +0.32"], "dipole_D": 2.62, "symmetry_number": 1}, "Cl2": {"spin": "singlet", "reacting_bonds": ["Cl–Cl 1.98 Å, order 1.10"], "charges_e": ["Cl -0.00"], "dipole_D": 0.0, "symmetry_number": 2}, "Ru(CH3)CpCl2(CO)": {"spin": "singlet", "reacting_bonds": ["Ru–Cl 2.38 Å, order 0.89", "Ru–Cl 2.35 Å, order 0.88"], "charges_e": ["Ru +0.43"], "dipole_D": 7.74, "symmetry_number": 1}}, "the_parted_bond_in_the_product": "Cl–Cl 3.13 Å, order 0.00", "reaction_enthalpy_at_298_K_kJ_mol": {"ωB97M-V": -253.2, "PW6B95-D3(BJ)": -252.8, "PBE0-D3(BJ)": -255.5, "r²SCAN-D4": -276.0, "range": "23.2 kJ/mol, 9% of their mean size", "signs": "agree"}, "of_which_zero_point_kJ_mol": 14.6, "reaction_entropy_at_298_K_J_mol_K": -172.8, "ωB97M-V_reaction_free_energy_at_1_bar_kJ_mol": {"100 °C": -188.7, "200 °C": -171.5, "300 °C": -154.5, "400 °C": -137.5}, "paths": [{"whole_spin": "singlet", "tries": 176, "path": "The lowest found, which DFT didn't confirm whole, so it has no rate. A lower one may exist.", "stages": [{"no_saddle_in_DFT": "The potential has one between the reactants' complex and the product. DFT converged one from it, but its descents didn't reach those minima.", "electronic_energy_of_the_potentials_saddle_over_the_free_reactants_kJ_mol": {"ωB97M-V": -78.2, "PW6B95-D3(BJ)": -95.2, "PBE0-D3(BJ)": -102.6, "r²SCAN-D4": -129.2, "range": "51.0 kJ/mol, 50% of their mean size", "signs": "agree"}}], "lowest_complexes_found": [{"what": "the reactants' complex", "enthalpy_over_the_free_reactants_at_298_K_kJ_mol": {"ωB97M-V": -72.8, "PW6B95-D3(BJ)": -86.2, "PBE0-D3(BJ)": -97.0, "r²SCAN-D4": -118.8, "range": "46.0 kJ/mol, 49% of their mean size", "signs": "agree"}, "entropy_at_298_K_J_mol_K": -154.8, "parting": ["Cl–Cl 2.08 Å, order 0.86"], "forming": ["Ru–Cl 2.26 Å, order 0.73", "Ru–Cl 3.67 Å, order 0.15"], "charge_on_the_first_reactants_atoms_e": 0.0}]}], "run_times": ["search over shapes, conformers and spins, with the learned potential OrbMol-v2, 3 runs (2 to 19 atoms): 12 to 127 s each on 4 vCPUs (AMD EPYC).", "ωB97X-D3(BJ) relaxations and vibrations, and single points in four functionals, in PySCF, 2 runs (17 to 19 atoms): 2,009 to 6,981 s each on 8 vCPUs (AMD EPYC, Intel Xeon).", "ωB97X-D3(BJ) relaxations and vibrations, and single points in four functionals, in PySCF (2 atoms): 15 s on 4 vCPUs (Intel Xeon).", "search for a reaction's path, with the learned potential OrbMol-v2, 2 runs (19 atoms): 469 to 949 s each on 16 vCPUs (AMD EPYC, Intel Xeon).", "ωB97X-D3(BJ) saddle search and vibrations, and single points in four functionals, in PySCF (19 atoms): 16,675 s on 8 vCPUs (Intel Xeon).", "ωB97X-D3(BJ) relaxation of a complex, its vibrations, and single points in four functionals, in PySCF (19 atoms): 3,407 s on 8 vCPUs (Intel Xeon).", "ωB97X-D3(BJ) relaxations and vibrations, and single points in four functionals, in PySCF (19 atoms): 2,327 s on 16 vCPUs (AMD EPYC)."]}